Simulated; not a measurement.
{"reaction": "MoCl4 + H2 → MoH2Cl4", "what": "Oxidative addition in the gas: the metal inserts into the H–H bond of H2.", "about": "One reaction of two uncharged molecules in the gas. The first is a precursor for atomic layer or chemical vapour deposition, a fragment of one or the product of its earlier exchanges, and the other a co-reactant, etchant, by-product or radical that it may meet. Such reactions run where doses overlap, and are only analogues of those on a surface. The reaction was listed by rule, so the same pair may react faster in another way, and its molecules may never have been made. Each is taken as a monomer, though some, such as BH3 and many of Al's, dimerise. Formulas show which atoms are joined, and no multiple bonds.", "method": {"program": "PySCF 2.15.1, in Gaussian basis sets with density fitting. Elements beyond Kr have scalar-relativistic core potentials, and lighter ones no relativity.", "search": "The learned potential OrbMol-v2 searched each molecule's shapes, conformers and spins. It sought the path from random guesses with the bonds half made, and by drawing the free molecules together, and followed each saddle down on both sides. Isomers of one complex are taken to interconvert freely.", "structures": "The lowest few forms of each molecule and the lowest path's saddles were relaxed in ωB97X-D3(BJ), in def2-TZVP with def2-SVP on C and H. So were that path's intermediates, and the reactants' complex and the deepest one where the potential binds them by over 34 kJ/mol, in one whole spin. That functional also gave the harmonic vibrations (by finite differences), the dipoles, the Mayer bond orders and the Hirshfeld charges, whose free atoms are spherical, spin-restricted Hartree–Fock ones.", "energies": "Single points on those structures in def2-TZVPD, with no counterpoise correction. ωB97M-V is the main method, and each molecule has the spin that is lowest in it. Open shells are unrestricted, and so is a singlet saddle, pair's complex or molecule with a partly filled d shell, where ωB97X-D3(BJ) finds that lower. Those states were tested for stability only in that functional, from which the others start. The d⁰ molecules of Cr, Ru and Os were tested too, unless a doubt says otherwise, but are taken as open shells only where all four functionals prefer that by 8 kJ/mol or more, since exact exchange favours it. Other singlet molecules are restricted and untested. r²SCAN has no exact exchange, and usually puts barriers too low. Spin–orbit coupling is left out, but for the levels of free O, OH and halogen atoms, which are from separate first-order PBE0 runs in our DFT code.", "CCSD(T)": "On restricted Hartree–Fock orbitals with a frozen core, in def2-TZVPP, plus MP2's change on going to def2-QZVPP. It isn't extrapolated to a complete basis. Transition metals' outer s and p shells, and the d shells of Ga to Br and In to I, are correlated in these valence bases with no counterpoise correction, which overbinds their saddles and complexes (by up to 26 kJ/mol, or 39%, in a few tests in MP2).", "thermal_terms": "Ideal gases at 1 bar, of rigid rotors with unscaled harmonic vibrations, each in one conformer. The entropy of modes under about 100 cm⁻¹ is damped by Grimme's formula. All the methods share these terms.", "rates": "Transition-state theory from the free reactants over each saddle, with Eckart's tunnelling. That is in series with their meeting, as hard spheres 5 Å across, and with the products' parting, by detailed balance with such a meeting (or for a single product, with its falling apart at kT/h). They're forward rates, in the limit of high pressure, with any complex in a steady state. An error of 10 kJ/mol changes one eightfold at 300 °C. The shared entropies' error can be tenfold too, and isn't in the spread."}, "known_errors": ["Against measurements on small molecules, ωB97M-V missed three of our five marks. Its reaction enthalpies are off by 7 kJ/mol on average (8%) in 27 cases with no transition metal, which passed, and by 20 (24%) in 14 with one, which missed. Its 16 rates of abstraction are off threefold on average, which passed. Its 12 other rates are off twentyfold, and their changes between like cases by 106%, which missed. The worst are its only two of transition metals: Ti(NMe2)4 with NH3 is ten million times too slow, for no known reason, and Fe(CO)4 with H2, which changes spin, 20,000 times too fast. Its 20 activation energies are off by 7 kJ/mol (42%), which missed. In that order CCSD(T), which lacks that Ti case, is off by 6%, 16%, elevenfold, eightfold and 21%. Four more cases have no calculated rate. Nearly all the rates are of silanes and germanes, and none is of Mo, W, Ru, Rh or Ir, nor of an exchange between centres, a silylation, an addition to an oxo or a transfer of O.", "In 47 random cases with a rate, most of them small, a separate search from other random starts gave one over ten times higher in 1 (2%), by 300,000 times, and over ten times lower in 2.", "DFT refines only the potential's lowest saddle for a stage, unless that fails. "], "molecules": {"MoCl4": {"spin": "triplet", "other_spins_over_it_kJ_mol": {"singlet, as one determinant that mixes spins (⟨S²⟩ is 1.00 in ωB97M-V), so the pure spin's gap can be twice this": {"ωB97M-V": 33.9, "PW6B95-D3(BJ)": 32.3, "PBE0-D3(BJ)": 35.2, "r²SCAN-D4": 42.2}}, "charges_e": ["Mo +0.61"], "dipole_D": 0.01, "symmetry_number": 12}, "H2": {"spin": "singlet", "reacting_bonds": ["H–H 0.76 Å, order 1.00"], "dipole_D": 0.0, "symmetry_number": 2}, "MoH2Cl4": {"spin": "singlet", "reacting_bonds": ["Mo–H 1.62 Å, order 0.88"], "charges_e": ["Mo +0.63"], "dipole_D": 0.38, "symmetry_number": 2}}, "the_parted_bond_in_the_product": "H–H 1.54 Å, order 0.03", "reaction_enthalpy_at_298_K_kJ_mol": {"ωB97M-V": 163.4, "PW6B95-D3(BJ)": 151.8, "PBE0-D3(BJ)": 145.0, "r²SCAN-D4": 128.6, "CCSD(T)": 133.8, "range": "34.8 kJ/mol, 24% of their mean size", "signs": "agree"}, "of_which_zero_point_kJ_mol": 18.1, "reaction_entropy_at_298_K_J_mol_K": -124.2, "ωB97M-V_reaction_free_energy_at_1_bar_kJ_mol": {"100 °C": 209.5, "200 °C": 221.8, "300 °C": 234.1, "400 °C": 246.3}, "paths": [{"whole_spin": "singlet", "tries": 192, "path": "The lowest found. A lower one may exist.", "stages": [{"saddle_between": "an intermediate with both the old and the new bonds and the product, by descents in DFT", "imaginary_mode_cm-1": "75i", "enthalpy_over_the_free_reactants_at_298_K_kJ_mol": {"ωB97M-V": 212.3, "PW6B95-D3(BJ)": 200.6, "PBE0-D3(BJ)": 193.2, "r²SCAN-D4": 179.1, "CCSD(T)": 185.1, "range": "33.2 kJ/mol, 17% of their mean size", "signs": "agree"}, "of_which_zero_point_kJ_mol": 18.1, "entropy_at_298_K_J_mol_K": -126.2, "parting": ["H–H 2.81 Å, order 0.00"], "forming": ["Mo–H 1.62 Å, order 0.88", "Mo–H 1.62 Å, order 0.91"], "charge_on_the_first_reactants_atoms_e": 0.04, "structure_Å": "Mo 0.00 0.00 0.00; Cl 2.15 0.22 -0.70; Cl -2.07 0.93 -0.40; Cl -0.67 0.49 2.16; Cl -0.42 -1.94 -0.92; H 1.04 -0.33 1.20; H 0.16 1.36 -0.87"}]}, {"whole_spin": "triplet", "tries": 240, "path": "The lowest found, which DFT didn't confirm whole, so it has no rate. A lower one may exist.", "another_search": "Those tries were in two searches, of which the other found no path.", "stages": [{"no_saddle_in_DFT": "The potential has one between the reactants' complex and the product. DFT converged one from it, but its descents didn't reach those minima.", "electronic_energy_of_the_potentials_saddle_over_the_free_reactants_kJ_mol": {"ωB97M-V": 264.5, "PW6B95-D3(BJ)": 259.2, "PBE0-D3(BJ)": 252.6, "r²SCAN-D4": 246.1, "range": "18.4 kJ/mol, 7% of their mean size", "signs": "agree"}}]}], "rates": {"whole_spin": "singlet", "°C": [100, 200, 300, 400], "log10_rate_constant_cm3_per_molecule_and_s": {"ωB97M-V": [-42.7, -36.2, -31.9, -28.9], "PW6B95-D3(BJ)": [-41.0, -34.9, -30.8, -28.0], "PBE0-D3(BJ)": [-40.0, -34.0, -30.2, -27.4], "r²SCAN-D4": [-38.0, -32.5, -28.9, -26.3], "CCSD(T)": [-38.8, -33.1, -29.4, -26.8], "range": [4.7, 3.7, 3.0, 2.6]}, "ωB97M-V_log10_chance_per_collision": [-33.8, -27.4, -23.2, -20.2], "ωB97M-V_limited_at_300_°C_by": "a saddle", "ωB97M-V_tunnelling_factor_at_the_highest_saddle": [1.0, 1.0, 1.0, 1.0]}, "doubts": ["A single product has to lose its energy in collisions, so at a reactor's low pressure the rate can be far lower, or the product may fall apart in another way.", "Some of these results are doubtful; see the notes after them."], "notes_on_the_results": {"doubts": ["In ωB97X-D3(BJ) MoH2Cl4 has a singlet form at least 68 kJ/mol lower, in which a new H–H bond has formed, so it may not last.", "In DFT the singlet path stops at an intermediate, and the rest of the way wasn't followed, so a higher saddle may have been missed.", "The rate is the singlet path's, which the reactants in their lowest spins can reach only by a change of spin. That crossing wasn't calculated, and can make it far slower."]}, "run_times": ["search over shapes, conformers and spins, with the learned potential OrbMol-v2, 3 runs (2 to 7 atoms): 12 to 27 s each on 4 vCPUs (AMD EPYC, Intel Xeon).", "ωB97X-D3(BJ) relaxations and vibrations, and single points in four functionals, in PySCF (5 atoms): 1,090 s on 16 vCPUs (AMD EPYC).", "ωB97X-D3(BJ) relaxations and vibrations, and single points in four functionals, in PySCF (2 atoms): 8 s on 4 vCPUs (AMD EPYC).", "ωB97X-D3(BJ) relaxations and vibrations, and single points in four functionals, in PySCF, 2 runs (7 atoms): 300 to 829 s each on 8 vCPUs (AMD EPYC).", "search for a reaction's path, with the learned potential OrbMol-v2, 4 runs (7 atoms): 69 to 217 s each on 16 vCPUs (AMD EPYC, Intel Xeon).", "ωB97X-D3(BJ) saddle search and vibrations, and single points in four functionals, in PySCF, 2 runs (7 atoms): 1,487 to 6,167 s each on 8 vCPUs (AMD EPYC).", "CCSD(T) in a triple-zeta basis, and MP2 in that and a quadruple-zeta one, in PySCF, 2 runs (7 atoms): 701 to 850 s each on 8 vCPUs (AMD EPYC).", "CCSD(T) in a triple-zeta basis, and MP2 in that and a quadruple-zeta one, in PySCF (5 atoms): 1,144 s on 16 vCPUs (Intel Xeon).", "CCSD(T) in a triple-zeta basis, and MP2 in that and a quadruple-zeta one, in PySCF (2 atoms): 4 s on 4 vCPUs (AMD EPYC).", "search for forms with the ligands in other places, with the learned potential OrbMol-v2 (7 atoms): 38 s on 4 vCPUs (AMD EPYC)."]}